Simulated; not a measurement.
{"formula": "Y5Ge2B8", "space_group": "P4/mbm", "property": "plasma frequency and Fermi velocity", "method": {"name": "r²SCAN", "program": "The DFT code and BoltzTraP2 26.3.1", "known_error": "In our tests on 28 metals, its plasma frequencies missed the measured ones by 13% in the median and were mostly too high, most of all in the magnets Fe and FeSn, at 1.7 and 2.6 times the measured."}, "notes": ["BoltzTraP2 interpolated the bands from 135 irreducible k-points. The sums over the Fermi surface are at 300 K, without spin–orbit coupling. The plasma frequency is Drude's, unscreened. All electrons are taken to have one mean free path λ, which isn't calculated. Correlations that make electrons heavier are left out."], "structure": {"cell": {"a": 7.255, "c": 8.159}, "sites": [["Y", "2a", 0, 0, 0], ["Y", "8k", 0.1808, 0.6808, 0.2787], ["Ge", "4g", 0.3807, 0.8807, 0], ["B", "4e", 0, 0, 0.3394], ["B", "4h", 0.4086, 0.9086, 0.5], ["B", "8j", 0.0395, 0.1715, 0.5]], "relaxed_in": "r²SCAN", "starting_structure": "a guess, made by putting other elements into another crystal's structure, and relaxing or resizing it with learned potentials"}, "values": {"plasma_frequency_eV": 2.73, "rms_fermi_velocity_1e5_m_per_s": 3.75, "resistivity_times_mean_free_path_1e-16_ohm_m2": 27.3, "lowest_plasma_frequency_eV": 2.42, "highest_plasma_frequency_eV": 2.87, "resistivity_times_mean_free_path_along_best_axis_1e-16_ohm_m2": 25.6, "resistivity_times_mean_free_path_along_worst_axis_1e-16_ohm_m2": 31.3}, "ground_state": {"method": "r²SCAN", "program": "dft", "energy_above_hull_meV_per_atom": 0, "magnetic_order": "none"}, "notes_on_the_results": {"notes": ["The plasma frequency is 2.87 eV in the ab plane and 2.42 along c, with a root mean square of 2.73. On their own k-mesh, these sums have 0.29 states per eV and atom at the Fermi level.", "The resistivity times λ is 25.6 × 10⁻¹⁶ Ω m² in the ab plane and 31.3 along c, with a harmonic mean of 27.3."]}, "run_times": {"this_property": ["r²SCAN single point with band energies, 5 runs (30 atoms, 108 k-points): from 15 s (bands at 60 k-points) to 61 s (bands at 320 k-points) on 16 vCPUs (AMD EPYC), summing to 3.0 min.", "BoltzTraP2, band interpolation and Boltzmann transport, 3 runs (30 atoms, 8 bands): from 3 s (30 irreducible k-points) to 4 s (135 irreducible k-points) on 4 vCPUs (AMD EPYC), summing to 10 s.", "Together these used 48 vCPU-minutes."]}}